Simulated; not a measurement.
{"material": "Fm-3m Rb₂O(111) on Pn-3m SiC₂N₄(111)", "family": "junctions of semiconductors and insulators", "design": {"substrate": "SiC2N4", "film": "Rb2O", "fit": 1}, "method": "One abrupt interface between two stoichiometric slabs in vacuum, at 0 K, with the film strained to the substrate. Indices are on the axes of each space group's standard setting. Each crystal was relaxed beforehand in r²SCAN+rVV10 in VASP. The learned potential PET-MAD ranked its faces and endings, and with D3 chose the arrangement, and but for magnetic metals and some other magnets set the film's thinning and inner displacements and each slab's far face, which DFT holds as they are. r²SCAN+rVV10 in our DFT code (PAW, 480 eV, dipole correction) relaxed up to 6 Å on each side of the interface, and the same atoms of each slab alone, for up to three pairs of endings. The values are those of the pair with the highest work of separation less the cost of its two cuts, which is the potential's less what the bare slabs gain in DFT. That pair's bare substrate is then looked up in a table, made once beforehand, of the slabs that this library's calculations relaxed for the same cut of that face. The lowest in the same cell and on the same k-mesh is taken, unless one on another mesh, or in a smaller cell that tiles this one, is clearly lower. Any with more paired anions is passed over. The table's slab is run as it stands, in this cell and on this k-mesh, and here it's 0.50 J/m² lower than the search's own. So the work of separation, the substrate's bare levels and the dipole are that slab's. The bare film is the search's own, and may not be its lowest. The field that carries the joined cell's band edges to the interface is still fitted with the search's own slab. Band edges are those of the unstrained bulk crystals in HSE06, plus any spin–orbit shift, lined up by the atoms' potentials in each slab's middle, and followed to the interface along any field there. The spin–orbit shifts of Rb₂O are from r²SCAN in VASP.", "check_against_measurements": {"summary": "The valence offsets were compared with published measurements on 103 pairs, whatever face was measured, and the conduction offsets on 40, many of them derived from measured gaps. They were 0.91 and 0.93 eV off (root mean square). Half of the valence offsets were within 0.38 eV, but 19 missed by over 1 eV, and the worst by 3.9 eV. Sorted afterwards, those with a face that is said to be made neutral by a partly filled plane, or with a warning of a field, did no better than predicting no change, and those with a gap of over 6 eV were about 1.2 eV off. The work and the dipole are unchecked. About a fifth of the library was added after this comparison: most of its magnets, ordered alloys and semimetals, every crystal of over 24 atoms, and those with Pr, Nd or a noble gas.", "properties": {"valence offset": {"bar": "missed, with a mean error in a change of 0.92 eV, against a bar of 0.35 and 1.76 for predicting no change", "least_change_taken_as_resolved": "0.95 eV"}, "conduction offset": {"bar": "missed, with a mean error in a change of 0.70 eV, against a bar of 0.35 and 1.42 for predicting no change", "least_change_taken_as_resolved": "0.95 eV"}}}, "known_limit": "Our DFT code often warns that a k-mesh, which is shifted off Γ, lacks the crystal's symmetry. For 107 bulk crystals with that warning, the HSE06 gaps were within 0.1 eV of VASP's. Its effect on the slabs is untested.", "warnings": ["Nothing tests how far the two crystals would react in time, or whether this interface could be grown. Other faces, endings or oxygen contents can give very different values."], "caution": "Some of these results are doubtful; see the notes after them.", "substrate": {"formula": "SiC2N4", "space_group": "Pn-3m", "lattice_lengths_A": [6.639, 6.639, 6.639], "face": "(111)", "cells_in_the_ending": 1, "outer_planes_before_relaxing": "SiN, N₃ at 0.8 Å, C₄ at 1.2 Å, N₃ at 1.6 Å", "on_the_relaxed_bare_face": "each element's outermost atom lies at a depth of 0.0 Å for N, 0.4 Å for C and 0.8 Å for Si", "hse06_gap_eV": 5.56, "r2scan_rvv10_gap_without_spin_orbit_coupling_eV": 4.79, "spin_orbit_coupling_included": false, "bare_ionisation_energy_eV": null, "bare_electron_affinity_eV": null}, "film": {"formula": "Rb2O", "space_group": "Fm-3m", "lattice_lengths_A": [6.706, 6.706, 6.706], "face": "(111)", "cells_in_the_ending": 1, "outer_planes_before_relaxing": "Rb, O at 1.0 Å, Rb at 1.9 Å", "on_the_relaxed_bare_face": "each element's outermost atom lies at a depth of 0.0 Å for Rb and 1.1 Å for O", "note": "The lattice lengths are the unstrained crystal's, and the bare levels the strained film's.", "hse06_gap_eV": 2.75, "r2scan_rvv10_gap_without_spin_orbit_coupling_eV": 1.77, "spin_orbit_coupling_included": true, "bare_ionisation_energy_eV": 2.31, "bare_electron_affinity_eV": -0.43}, "fit": "4 cells of Rb₂O(111) on 1 of SiC₂N₄(111), with [01-1] along [10-1], in 76.4 Å² and 130 atoms; the film is strained by −1.0% and −1.0% in the plane and +1.7% along its normal", "values": {"valence_offset_eV": 1.93, "conduction_offset_eV": -0.89, "work_of_separation_J_per_m2": 1.22, "shortest_distance_across_A": 1.58, "interface_dipole_eV": null, "alignment": "straddling (type I), with the lower conduction edge in Rb₂O and the higher valence edge in Rb₂O"}, "standard_errors": {}, "definitions": {"valence_offset_eV": "The film's valence edge less the substrate's.", "conduction_offset_eV": "The film's conduction edge less the substrate's.", "work_of_separation_J_per_m2": "The energy to part the interface into two relaxed slabs, with the film still strained.", "shortest_distance_across_A": "The shortest distance between an atom of the substrate and one of the film.", "interface_dipole_eV": "How far joining raises the film's levels against the substrate's, from where a common vacuum level puts them."}, "search": ["the learned potential PET-MAD, with D3's dispersion, relaxed 32 placings, and has a work of separation of 1.80 J/m² for this one, against its own bare slabs", "SiC₂N₄ ends, before relaxing and in one cell of its face, in SiN, N₃ at 0.8 Å, C₄ at 1.2 Å, N₃ at 1.6 Å", "Rb₂O ends, before relaxing and in one cell of its face, in Rb, O at 1.0 Å, Rb at 1.9 Å"], "other_endings": [], "bonding": "shortest distance across 1.58 Å (O–Si, the film's atom first); contacts within 1.17 times their covalent radii and 0.7 Å of both atoms' shortest: O–Si 1.3 per nm² at 1.58 Å, Rb–N 10.5 per nm² at 2.72–3.31 Å, Rb–C 1.3 per nm² at 3.05 Å, Rb–Si 1.3 per nm² at 3.44 Å", "structure": {"cell_A": [[9.39, 0.0, 0.0], [-4.695, 8.132, 0.0], [0.0, 0.0, 50.4]], "symbols": "N Si N N N C C C C N N N Si N N Si N N N C C C C N N N Si N N Si N N N C C C C N N N Si N N Si N N N C C C C N N N Si N N Si N N N C C C C N N N Si N Rb O Rb Rb O Rb Rb O Rb Rb O Rb Rb O Rb Rb O Rb Rb O Rb Rb O Rb Rb O Rb Rb O Rb Rb O Rb Rb O Rb Rb O Rb Rb O Rb Rb O Rb Rb O Rb Rb O Rb Rb O Rb Rb O Rb Rb O Rb", "substrate_atoms": 70, "positions_from_the_learned_potential_A": [[8.86, 0.62, 6.73], [-0.16, 5.29, 8.14], [1.47, 5.18, 8.11], [-1.08, 3.93, 7.92], [-0.88, 6.76, 8.14], [9.13, 0.3, 7.85], [2.37, 4.34, 8.21], [7.15, 3.52, 8.01], [-0.58, 7.96, 8.26], [3.31, 3.6, 8.26], [6.02, 3.11, 8.05], [4.3, 0.99, 8.36], [4.57, 2.59, 8.82], [-4.64, 8.08, 9.02], [4.73, 2.71, 10.46], [-4.69, 8.13, 10.65], [-3.33, 7.33, 11.29], [3.33, 7.34, 11.29], [0.01, 1.57, 11.32], [4.69, 2.71, 11.68], [-2.35, 6.78, 11.68], [2.35, 6.78, 11.68], [-0.0, 2.71, 11.68], [-1.37, 6.21, 12.08], [1.37, 6.21, 12.08], [-0.0, 3.84, 12.08], [0.0, 5.42, 12.63], [4.69, 2.71, 12.88], [0.0, 5.42, 14.31], [4.69, 2.71, 14.55], [6.06, 1.92, 15.11], [3.33, 1.92, 15.11], [4.69, 4.29, 15.11], [0.0, 5.42, 15.51], [7.04, 1.36, 15.51], [2.35, 1.36, 15.51], [4.69, 5.42, 15.51], [8.02, 0.79, 15.91], [1.37, 0.79, 15.91], [4.69, 6.55, 15.91], [0.0, 0.0, 16.47], [0.0, 5.42, 16.71], [0.0, 0.0, 18.14], [-0.0, 5.42, 18.38], [1.37, 4.63, 18.94], [-1.37, 4.63, 18.94], [0.0, 7.0, 18.94], [0.0, 0.0, 19.34], [2.35, 4.07, 19.34], [-2.35, 4.07, 19.34], [4.69, -0.0, 19.34], [3.32, 3.5, 19.75], [6.07, 3.5, 19.73], [4.68, 1.13, 19.75], [4.7, 2.72, 20.32], [4.65, 8.11, 20.55], [4.82, 2.78, 22.01], [4.15, 7.89, 22.11], [5.33, 6.99, 22.97], [2.69, 7.05, 22.37], [8.65, 1.25, 22.91], [3.9, 2.35, 22.76], [-2.96, 6.51, 23.11], [1.76, 6.51, 22.92], [-0.63, 2.44, 23.11], [-1.9, 6.0, 23.37], [0.86, 5.98, 23.53], [-0.57, 3.6, 23.42], [-0.57, 5.18, 24.07], [3.12, 1.98, 23.57], [3.9, 7.8, 43.67], [-0.8, 2.37, 42.48], [6.24, 1.02, 41.52], [-0.8, 2.38, 39.53], [6.24, 1.02, 38.53], [3.89, 7.8, 37.54], [6.24, 1.02, 35.58], [3.89, 7.8, 34.59], [-0.8, 2.38, 33.61], [3.89, 7.8, 31.64], [-0.8, 2.38, 30.66], [6.3, 0.97, 29.61], [-0.87, 2.4, 27.39], [6.25, 1.03, 26.81], [3.9, 7.79, 25.5], [1.55, 3.74, 43.67], [1.54, 6.44, 42.48], [-0.8, 5.09, 41.52], [1.55, 6.44, 39.53], [-0.8, 5.09, 38.53], [1.55, 3.73, 37.54], [-0.8, 5.09, 35.58], [1.55, 3.73, 34.59], [1.55, 6.44, 33.61], [1.55, 3.73, 31.64], [1.55, 6.44, 30.66], [-0.79, 5.09, 29.72], [1.54, 6.45, 27.33], [-0.67, 5.16, 25.64], [1.87, 3.45, 25.46], [-0.79, 7.8, 43.67], [3.89, 2.37, 42.48], [1.55, 1.02, 41.52], [3.9, 2.38, 39.53], [1.55, 1.02, 38.53], [-0.8, 7.8, 37.54], [1.55, 1.02, 35.58], [-0.8, 7.8, 34.59], [3.89, 2.38, 33.61], [-0.8, 7.8, 31.64], [3.89, 2.38, 30.66], [1.5, 0.99, 29.61], [3.98, 2.42, 27.79], [1.43, 0.94, 26.92], [3.8, 0.09, 25.41], [6.25, 3.74, 43.67], [-3.15, 6.44, 42.48], [3.9, 5.09, 41.52], [-3.15, 6.44, 39.53], [3.89, 5.09, 38.53], [6.24, 3.73, 37.54], [3.89, 5.09, 35.58], [6.24, 3.73, 34.59], [-3.15, 6.44, 33.61], [6.24, 3.73, 31.64], [-3.15, 6.44, 30.66], [3.87, 5.16, 29.61], [-3.16, 6.37, 27.42], [3.89, 5.1, 26.83], [5.75, 3.42, 24.83]], "relaxed_positions_A": [[8.86, 0.62, 6.73], [-0.16, 5.29, 8.14], [1.47, 5.18, 8.11], [-1.08, 3.93, 7.92], [-0.88, 6.76, 8.14], [9.13, 0.3, 7.85], [2.37, 4.34, 8.21], [7.15, 3.52, 8.01], [-0.58, 7.96, 8.26], [3.31, 3.6, 8.26], [6.02, 3.11, 8.05], [4.3, 0.99, 8.36], [4.57, 2.59, 8.82], [-4.64, 8.08, 9.02], [4.73, 2.71, 10.46], [-4.69, 8.13, 10.65], [-3.33, 7.33, 11.29], [3.33, 7.34, 11.29], [0.01, 1.57, 11.32], [4.69, 2.71, 11.68], [-2.35, 6.78, 11.68], [2.35, 6.78, 11.68], [0.0, 2.71, 11.68], [-1.37, 6.21, 12.08], [1.37, 6.21, 12.08], [0.0, 3.84, 12.08], [0.0, 5.42, 12.63], [4.69, 2.71, 12.88], [0.0, 5.42, 14.31], [4.69, 2.71, 14.55], [6.06, 1.92, 15.11], [3.33, 1.92, 15.11], [4.69, 4.29, 15.11], [0.0, 5.42, 15.51], [7.04, 1.36, 15.51], [2.35, 1.36, 15.51], [4.69, 5.42, 15.51], [8.02, 0.79, 15.91], [1.37, 0.79, 15.91], [4.69, 6.55, 15.91], [0.0, 0.0, 16.47], [0.0, 5.42, 16.71], [0.0, 0.0, 18.14], [0.0, 5.42, 18.38], [1.37, 4.63, 18.94], [-1.37, 4.63, 18.94], [0.0, 7.0, 18.94], [0.0, 0.0, 19.34], [2.35, 4.07, 19.34], [-2.35, 4.07, 19.34], [4.69, 0.0, 19.34], [3.32, 3.49, 19.74], [6.06, 3.49, 19.71], [4.68, 1.13, 19.74], [4.71, 2.72, 20.33], [4.65, 8.11, 20.55], [4.8, 2.78, 22.0], [4.16, 7.89, 22.12], [5.33, 7.0, 22.97], [2.69, 7.05, 22.32], [8.66, 1.25, 22.9], [3.89, 2.33, 22.76], [-2.96, 6.51, 23.13], [1.77, 6.51, 22.88], [-0.62, 2.44, 23.11], [-1.9, 5.99, 23.35], [0.85, 5.98, 23.47], [-0.55, 3.61, 23.39], [-0.56, 5.19, 24.05], [3.1, 1.95, 23.56], [3.91, 7.8, 43.61], [-0.79, 2.37, 42.42], [6.26, 1.02, 41.46], [-0.79, 2.38, 39.47], [6.25, 1.02, 38.47], [3.91, 7.8, 37.48], [6.25, 1.02, 35.51], [3.91, 7.8, 34.53], [-0.79, 2.38, 33.55], [3.91, 7.8, 31.58], [-0.79, 2.38, 30.59], [6.3, 0.98, 29.61], [-0.86, 2.42, 27.44], [6.25, 1.05, 26.77], [3.92, 7.81, 25.55], [1.56, 3.74, 43.61], [1.55, 6.44, 42.42], [-0.79, 5.09, 41.46], [1.56, 6.44, 39.47], [-0.79, 5.09, 38.47], [1.56, 3.73, 37.48], [-0.79, 5.09, 35.51], [1.56, 3.73, 34.53], [1.56, 6.44, 33.55], [1.56, 3.73, 31.58], [1.56, 6.44, 30.59], [-0.78, 5.1, 29.71], [1.54, 6.45, 27.37], [-0.63, 5.17, 25.63], [1.88, 3.44, 25.49], [-0.78, 7.8, 43.61], [3.9, 2.37, 42.42], [1.56, 1.02, 41.46], [3.91, 2.38, 39.47], [1.56, 1.02, 38.47], [-0.79, 7.8, 37.48], [1.56, 1.02, 35.51], [-0.79, 7.8, 34.53], [3.91, 2.38, 33.55], [-0.79, 7.8, 31.58], [3.91, 2.38, 30.59], [1.51, 1.0, 29.61], [3.97, 2.41, 27.82], [1.45, 0.95, 26.9], [3.79, 0.09, 25.45], [6.26, 3.74, 43.61], [-3.14, 6.44, 42.42], [3.91, 5.09, 41.46], [-3.14, 6.44, 39.47], [3.91, 5.09, 38.47], [6.25, 3.73, 37.48], [3.91, 5.09, 35.51], [6.25, 3.73, 34.53], [-3.14, 6.44, 33.55], [6.25, 3.73, 31.58], [-3.14, 6.44, 30.59], [3.89, 5.15, 29.61], [-3.14, 6.35, 27.45], [3.92, 5.08, 26.79], [5.74, 3.41, 24.94]], "largest_force_eV_per_A": 0.047}, "notes_on_the_results": {"warnings": ["Alone, the slab of SiC₂N₄ has states deep in its gap, as a face that isn't fully reconstructed does. Its bare levels, the dipole and the work may therefore be far from a real surface's, and so may the line-up where the crystals hardly bond.", "Alone, the slab of Rb₂O has states deep in its gap, as a face that isn't fully reconstructed does. Its bare levels, the dipole and the work may therefore be far from a real surface's, and so may the line-up where the crystals hardly bond.", "The joined cell has rearranged, moving an atom of N in SiC₂N₄ by 1.9 Å, and another search could end elsewhere.", "Alone, the slab of SiC₂N₄ has rearranged, moving an atom of N by 3.1 Å. Its bare levels are that slab's, and the work is measured against it.", "The method joins the film to the table's slab again only where under 0.5 J/m² of work is left, so this joined cell is the search's own, and may not be the lowest. A lower one would have a higher work, and could have another line-up and dipole.", "The comparison with measurements had each search's own bare slabs and joined cell, so it doesn't test a work that is found this way."], "why_null": "Values of bare_ionisation_energy_eV, bare_electron_affinity_eV and interface_dipole_eV that aren't known to be sound are left out."}, "run_times": ["structure search with the learned potential PET-MAD and D3 (130 atoms): 982 s on 16 vCPUs (AMD EPYC).", "r²SCAN+rVV10 potentials and edges of a bulk crystal in our DFT code, 2 runs (3 to 14 atoms): 5 to 9 s each on 16 vCPUs (AMD EPYC, Intel Xeon).", "HSE06 band edges of a bulk crystal in our DFT code, 2 runs (3 to 14 atoms): 5 to 7 s each on 16 vCPUs (AMD EPYC).", "r²SCAN+rVV10 relaxation of a slab in our DFT code, 4 runs (60 to 130 atoms): 69 to 340 s each on 16 vCPUs (Intel Xeon).", "r²SCAN+rVV10 single point of a slab in our DFT code, 3 runs (60 to 130 atoms): 56 to 222 s each on 16 vCPUs (Intel Xeon).", "r²SCAN+rVV10 single point of the table's slab in our DFT code (70 atoms): 31 s on 16 vCPUs (AMD EPYC).", "HSE06 band edges of SiC₂N₄, at listed points and over the zone, in our DFT code (14 atoms): 13 s on 16 vCPUs (AMD EPYC).", "HSE06 band edges of Rb₂O, at listed points and over the zone, in our DFT code (3 atoms): 11 s on 16 vCPUs (AMD EPYC)."]}